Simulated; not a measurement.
{"formula": "Fr2TlF4", "space_group": "I4/mmm", "property": "relaxed structure and formation energy", "method": {"name": "r²SCAN", "program": "our DFT code", "known_error": "On oxides and halides in our tests, it missed measured formation enthalpies by 0.07 eV per atom and volumes by 1% on average."}, "notes": ["A learned potential took the relaxation's first steps, and DFT finished it. No distortion of lower symmetry was looked for, except any that an order of spins or orbitals brings, so the crystal may be unstable against one.", "The values with spin–orbit coupling rest on a further run, with no atom moved. All the others leave it out. In our tests on six compounds, our DFT code and VASP differed by 0.01 eV per atom on average in the coupling's effect on the formation energy.", "The hull is built from a list of measured and predicted phases of these elements, in the same method. Most of those were relaxed by a learned potential and then loosely by DFT, which in a few left the potential's cell as it was.", "The states at the Fermi level are averaged over about 0.1 eV.", "A label such as F1 counts that element's sites, in the structure's order.", "The formation energy is relative to bcc Fr (a calculated form, as the solid has never been made), hcp Tl and F₂ molecules.", "Our list of phases has no other structure of this formula, so none was compared.", "Nearly all the compounds of Fr from which the hull is built are copies of like elements' compounds, so a missing competing phase is likelier than usual.", "Francium has no stable isotope, so this crystal is radioactive."], "values": {"formation_energy_eV_per_atom": -2.455, "energy_above_hull_meV_per_atom": 64, "band_gap_eV": 0.0, "states_at_fermi_level_per_eV_per_atom": 0.16, "unenhanced_sommerfeld_coefficient_mJ_per_K2_per_mol_of_atoms": 0.39, "density_g_per_cm3": 7.11, "volume_Å3_per_atom": 24.24, "magnetic_order": "none", "formation_energy_with_spin_orbit_eV_per_atom": -2.434, "band_gap_with_spin_orbit_eV": 0.0, "states_at_fermi_level_with_spin_orbit_per_eV_per_atom": 0.16, "dimensions_of_bonding": 3, "is_polar": false, "nearest_neighbours_Å": {"Tl–F": 2.35, "Fr–F": 3.01}, "neighbours": {"Fr": "9 F (1 at 3.01, 4 at 3.27 and 4 at 3.33 Å)", "Tl": "6 F (4 at 2.35 and 2 at 2.40 Å) [TlF₆ octahedron]", "F1": "2 Tl at 2.35 Å (180° apart) and 4 Fr at 3.27 Å", "F2": "1 Tl at 2.40 Å and 5 Fr (1 at 3.01 and 4 at 3.33 Å)"}, "lowest_mixture_of_other_formulas": [{"formula": "Fr3TlF6", "space_group": "P2_1/c", "share_of_atoms": 0.476, "formation_energy_eV_per_atom": -2.595, "structure_is_by_analogy": true}, {"formula": "Fr2TlF3", "space_group": "Cmcm", "share_of_atoms": 0.286, "formation_energy_eV_per_atom": -2.475, "structure_is_by_analogy": true}, {"formula": "FrTlF3", "space_group": "Fm-3m", "share_of_atoms": 0.238, "formation_energy_eV_per_atom": -2.421, "structure_is_by_analogy": true}], "energy_above_that_mixture_meV_per_atom": 64}, "structure": {"cell": {"a": 4.701, "c": 15.354}, "sites": [["Fr", "4e", 0, 0, 0.3521], ["Tl", "2a", 0, 0, 0], ["F", "4c", 0, 0.5, 0], ["F", "4e", 0, 0, 0.156]], "relaxed_in": "r²SCAN", "before_relaxation": {"source": "a guess, made by putting other elements into another crystal's structure, with its cell estimated from like compounds, by learned potentials and a fit to DFT's volumes", "space_group": "I4/mmm", "cell": {"a": 4.77, "c": 15.238}, "sites": [["Fr", "4e", 0, 0, 0.3528], ["Tl", "2a", 0, 0, 0], ["F", "4c", 0, 0.5, 0], ["F", "4e", 0, 0, 0.1595]]}}, "notes_on_the_results": {"notes": ["Through its 6 F, Tl shares corners with 4 Tl (Tl–F–Tl 180°). That count leaves out Fr.", "The relaxed crystal is itself among the listed phases, one built by analogy with a form of Cs₂TlF₄.", "No moments survive from a start with parallel spins."]}, "run_times": {"relaxation_and_ground_state": ["The learned potential PET-MAD, first guess at the structure, which DFT may not use (7 atoms): 14 s on 4 vCPUs (AMD EPYC).", "Our DFT code, r²SCAN single point, 4 runs (7 atoms): from 7 s (100 k-points, light settings) to 26 s (512 k-points) on 4 vCPUs (Intel Xeon), summing to 73 s.", "Our DFT code, r²SCAN relaxation (7 atoms, 243 k-points, 7 steps): 65 s on 4 vCPUs (Intel Xeon).", "Our DFT code, r²SCAN single point with band energies (7 atoms, 288 k-points, bands at 128 k-points): 35 s on 4 vCPUs (Intel Xeon).", "Our DFT code, r²SCAN single point with density of states (7 atoms, 147 k-points, 1,176-point k-mesh for the density of states): 20 s on 4 vCPUs (Intel Xeon).", "Our DFT code, r²SCAN+SOC single point with density of states (7 atoms, 147 k-points, 1,176-point k-mesh for the density of states): 61 s on 16 vCPUs (Intel Xeon).", "Together these used 30 vCPU-minutes."]}}